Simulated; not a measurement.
{"property": "nucleation of a metal on a surface: a small cluster, flat against heaped", "metal": "Mg", "atoms": 6, "substrate": "Si(111), with one CH₃ on each top Si atom", "series": ["Mg clusters on Si(111), with one CH₃ on each top Si atom, by the number of atoms", "Clusters of 6 atoms on Si(111), with one CH₃ on each top Si atom, by the metal", "Clusters of 6 Mg atoms, by the substrate"], "slab": "The slab was cut from the bulk crystal, with 3 bilayers and an H-capped back. The lowest bilayer and its H are held. Its cell has 99 atoms. A cluster on top may be only metastable, and bindings can't be compared between metals here.", "method": "Plane-wave PAW DFT, with a dipole correction, a 2×2 k-mesh and 0.03 eV of Gaussian smearing, from which the energies are extrapolated to none. r²SCAN+rVV10 (cutoff 510 eV) chose the structures. PBEsol (510 eV) and rev-vdW-DF2 (510 eV) relaxed those again wherever they give a value, with no wider search. All are on r²SCAN+rVV10's lattice. HSE06+D3(BJ) (510 eV) gives single points on r²SCAN+rVV10's structures. In the DFT code each final energy had a search for lower electronic states with collinear spins, which doesn't try every magnetic order. There is no spin–orbit, zero-point or thermal term, and no vibrations were calculated. The free atom is in each method's lowest state, which needn't be the real atom's.", "search": "The learned potentials PET-MAD-S v1.6.0 and PET-OMat-S v1.0.0 (with D3) and a third one relaxed 510 random, grown and altered starts, and any that split or came within 4.3 Å of its periodic image was dropped. r²SCAN+rVV10 at 450 eV on a 1×1 k-mesh shifted off Γ began to relax 22 of their low structures, and went on with 8, of which 3 had the full settings. A potential also chose some of the relaxations' steps, but every structure here ends on DFT's own forces (at most 0.06 eV/Å, or 0.08 in the other relaxed methods).", "definitions": "A cluster is heaped if an atom sits on top of others, or stands over 1.2 Å above one and clearly further from the slab, so an upright one counts. Any other is called flat, and can be tilted, puckered or even three-dimensional. Either may be a saddle. One under which a bond of the slab has parted counts apart, as reacted. Reactions, alloying and defects weren't searched for. But for their difference, the energies are of the lower of flat and heaped, and a positive binding is a gain.", "known_errors": "This method missed our own marks against measurements. In r²SCAN+rVV10, dimers' binding on metals had a median error of 47% (0.09 eV; always guessing the measured median gives 34%), too strong in 6 of 14, with the right sign in 10 of 11 changes over 0.1 eV. Lone atoms' binding, nearly all on metals, had a median error of 26% (0.53 eV; always guessing the measured median gives 15%), too strong in 21 of 26, with the right sign in 48 of 62 changes over 0.1 eV. Whether the flat cluster of six is the lower gave the observed wetting in 50 of 59 pairs, and wrongly said 'wets' in 9 and 'does not wet' in 0, while guessing that metals alone are wetted gets 50. No nitride, silica or passivated face was among these. A search of twice the effort from another seed, on 25 random pairs of this sort, ended over 0.1 eV lower for 8 of 129 structures and as much higher for 1 (by at most 1.2 eV, or 11% of that one's binding against free atoms). It found 6 forms that the first hadn't, and missed 3. With a denser mesh (and a metal one layer thicker) or a wider sheet, the binding per atom of 12 clusters of four against free atoms moved by at most 0.09 eV (2%). Heaped less flat moved by at most 0.11 eV (10% of its mean size), but for one case whose new search missed the lowest heap, by 2.0 eV.", "doubts": ["Some of these results are doubtful; see the notes after them."], "energies_eV": {"heaped less flat, for the whole cluster (positive if flat is lower)": {"r²SCAN+rVV10": -0.32, "PBEsol": -0.41, "rev-vdW-DF2": -0.18, "HSE06+D3(BJ)": -0.06}, "binding per atom, against lone adatoms": {"r²SCAN+rVV10": 0.44, "PBEsol": 0.47, "rev-vdW-DF2": 0.25, "HSE06+D3(BJ)": 0.3}, "binding of the last atom, against a lone adatom": {"r²SCAN+rVV10": 0.54, "PBEsol": 0.58, "rev-vdW-DF2": 0.33}, "energy per atom over the bulk metal": {"r²SCAN+rVV10": 1.27, "PBEsol": 1.19, "rev-vdW-DF2": 1.0}, "binding per atom, against free atoms": {"r²SCAN+rVV10": 0.55, "PBEsol": 0.52, "rev-vdW-DF2": 0.37, "HSE06+D3(BJ)": 0.52}, "binding against two clusters, of 4 and 2 atoms": {"r²SCAN+rVV10": 0.84, "PBEsol": 0.91, "rev-vdW-DF2": 0.53, "HSE06+D3(BJ)": 0.58}, "binding against two clusters, of 3 and 3 atoms": {"r²SCAN+rVV10": 1.29, "PBEsol": 1.35, "rev-vdW-DF2": 0.81}}, "agreement_on_the_sign": {"heaped less flat, for the whole cluster (positive if flat is lower)": "all 4 methods agree", "binding per atom, against lone adatoms": "all 4 methods agree"}, "changes_of_form": ["Of the heaped structures that r²SCAN+rVV10 followed, 3 came too near its periodic image. So the one that is given may be barely stable, or a saddle."], "structures_in_r²SCAN+rVV10": {"surface_cell_ang": [[11.53, 0.0], [-5.77, 9.99]], "flat": {"shape": "planar", "raised_atoms": 0, "distances_between_neighbours_ang": [3.17, 3.17, 3.17, 3.17, 3.18, 3.18, 3.37, 3.37, 3.37], "each_atom's_nearest_in_the_slab_ang": ["H 3.35", "H 3.27", "H 3.34", "H 3.34", "H 3.26", "H 3.27"], "heights_over_the_clean_slab's_highest_atom_but_H_ang": [3.45, 3.51, 3.44, 3.44, 3.51, 3.51], "largest_move_of_a_slab_atom_but_H_ang": 0.02, "bader_charge_e": 0.22, "atoms'_Hirshfeld_moments_muB": [0.0, 0.0, 0.0, 0.0, 0.0, 0.0], "moment_of_the_cell_muB": 0.0, "highest_filled_and_lowest_empty_level_on_the_mesh_from_the_vacuum_eV": [-3.79, -2.96], "binding_within_the_cluster_lifted_off_and_frozen_eV": 2.07, "binding_of_that_frozen_cluster_to_the_slab_eV": 0.92, "distance_to_its_periodic_image_ang": 5.2, "atoms_from_its_middle_ang": ["Mg 1.68 -0.97 -0.02", "Mg 0.00 -3.66 0.03", "Mg 0.00 1.95 -0.04", "Mg -1.69 -0.97 -0.04", "Mg -3.16 1.84 0.03", "Mg 3.18 1.82 0.03"], "nearest_slab_atoms_ang": ["H -2.93 0.99 -3.11", "H 0.62 -3.02 -3.11", "H 2.31 2.06 -3.10", "H -1.30 0.30 -3.10", "H 0.91 0.98 -3.10", "H 0.39 -1.26 -3.10", "H -1.52 2.06 -3.10", "H -1.01 -2.34 -3.10", "H 2.54 0.31 -3.10", "H -3.44 -1.26 -3.09", "H 0.61 3.62 -3.08", "H 2.83 -2.34 -3.09", "H 4.76 1.00 -3.08", "H -1.53 -4.60 -3.08", "H -3.23 3.63 -3.08"]}, "heaped": {"shape": "three-dimensional", "raised_atoms": 3, "distances_between_neighbours_ang": [2.9, 3.11, 3.11, 3.12, 3.14, 3.16, 3.16, 3.17, 3.21, 3.32, 3.44, 3.5], "each_atom's_nearest_in_the_slab_ang": ["H 4.07", "H 3.63", "H 2.96, H 3.01, H 3.23, H 3.28", "H 3.46", "H 3.98", "H 5.50"], "heights_over_the_clean_slab's_highest_atom_but_H_ang": [4.45, 3.9, 3.0, 3.83, 4.23, 5.8], "largest_move_of_a_slab_atom_but_H_ang": 0.03, "bader_charge_e": 0.15, "atoms'_Hirshfeld_moments_muB": [0.0, 0.0, 0.0, 0.0, 0.0, 0.0], "moment_of_the_cell_muB": 0.0, "highest_filled_and_lowest_empty_level_on_the_mesh_from_the_vacuum_eV": [-3.64, -2.96], "binding_within_the_cluster_lifted_off_and_frozen_eV": 2.79, "binding_of_that_frozen_cluster_to_the_slab_eV": 0.51, "distance_to_its_periodic_image_ang": 6.1, "atoms_from_its_middle_ang": ["Mg 1.68 -2.55 0.25", "Mg 2.37 0.43 -0.30", "Mg -0.43 -0.73 -1.20", "Mg -0.55 2.37 -0.37", "Mg -3.04 0.54 0.03", "Mg -0.04 -0.05 1.59"], "nearest_slab_atoms_ang": ["H -0.23 0.56 -3.86", "H 0.02 -2.08 -3.86", "H 1.44 -1.02 -3.83", "H -2.38 -1.01 -3.82", "H -0.47 2.31 -3.83"]}}, "states_in_HSE06+D3(BJ)": {"flat": {"moment_of_the_cell_muB": 0.0, "highest_filled_and_lowest_empty_level_on_the_mesh_from_the_vacuum_eV": [-3.92, -2.79]}, "heaped": {"moment_of_the_cell_muB": 0.0, "highest_filled_and_lowest_empty_level_on_the_mesh_from_the_vacuum_eV": [-3.79, -2.81]}, "clean slab": {"band_edges_from_the_vacuum_on_a_3x3_mesh_through_Gamma_eV": [-4.23, -2.56]}, "D3's_part_of_heaped_less_flat_which_can_jump_with_coordination_eV": 0.37}, "lone_adatom": {"binding_against_the_free_atom_eV": {"r²SCAN+rVV10": 0.11, "PBEsol": 0.05, "rev-vdW-DF2": 0.12, "HSE06+D3(BJ)": 0.22}, "in_r²SCAN+rVV10": {"each_atom's_nearest_in_the_slab_ang": ["H 3.52"], "heights_over_the_clean_slab's_highest_atom_but_H_ang": [3.57], "largest_move_of_a_slab_atom_but_H_ang": 0.01, "bader_charge_e": 0.05, "atoms'_Hirshfeld_moments_muB": [0.0], "moment_of_the_cell_muB": 0.0, "highest_filled_and_lowest_empty_level_on_the_mesh_from_the_vacuum_eV": [-4.03, -2.8]}}, "free_atom's_unpaired_electrons": {"r²SCAN+rVV10": 0.0, "PBEsol": 0.0, "rev-vdW-DF2": 0.0, "HSE06+D3(BJ)": 0.0}, "bulk_metal_cohesive_energy_eV": {"r²SCAN+rVV10": 1.82, "PBEsol": 1.72, "rev-vdW-DF2": 1.37}, "clean_slab_in_r²SCAN+rVV10": {"band_edges_from_the_vacuum_on_a_3x3_mesh_through_Gamma_eV": [-3.96, -2.72]}, "other_runs": "Those of the lone adatom, the clean slab and the other references are in this pair's record of two atoms, and each smaller cluster's in its own.", "notes_on_the_results": {"doubts": ["With 5 and 6 Mg a learned potential gave a lower structure that came too near its periodic image, such as an endless chain, so a larger cell may hold a lower and longer shape.", "The program questioned the state or energy of the flat cluster in HSE06+D3(BJ) (dispersion_reference_change)."]}, "run_times": ["relaxations with a learned potential, and not DFT, 5 runs (105 atoms): 1 to 26 s each on one shared H100.", "search for a cluster's structures on the learned potential PET-MAD-S v1.6.0 (105 atoms): 615 s on 8 vCPUs (Intel Xeon).", "search for a cluster's structures on the learned potential PET-OMat-S v1.0.0 (105 atoms): 784 s on 8 vCPUs (Intel Xeon).", "r²SCAN+rVV10 points of a first look at a cluster, in the DFT code, 7 runs (105 atoms): 11 to 17 s each on one H100.", "r²SCAN+rVV10 points of a first look at a cluster (first steps chosen on PET-MAD-S v1.6.0, corrected to them), in the DFT code, 6 runs (105 atoms): 19 to 62 s each on one H100.", "r²SCAN+rVV10 points of a first look at a cluster (first steps chosen on PET-OMat-S v1.0.0, corrected to them), in the DFT code, 9 runs (105 atoms): 18 to 23 s each on one H100.", "r²SCAN+rVV10 points that relax a cluster, in the DFT code, 6 runs (105 atoms): 10 to 35 s each on one H100.", "r²SCAN+rVV10 points that relax a cluster (first steps chosen on PET-MAD-S v1.6.0, corrected to them), in the DFT code, 2 runs (105 atoms): 22 to 27 s each on one H100.", "r²SCAN+rVV10 points that relax a cluster, with the search for lower states, in the DFT code, 2 runs (105 atoms): 23 to 24 s each on one H100.", "r²SCAN+rVV10 points that relax a cluster, with the search for lower states (first steps chosen on PET-MAD-S v1.6.0, corrected to them), in the DFT code (105 atoms): 29 s on one H100.", "PBEsol points that relax a cluster, with the search for lower states, in the DFT code (105 atoms): 14 s on one H100.", "rev-vdW-DF2 points that relax a cluster, with the search for lower states, in the DFT code (105 atoms): 19 s on one H100.", "HSE06+D3(BJ) single point of a cluster on its slab, with the search for lower states, in the DFT code, 2 runs (105 atoms): 34 to 49 s each on one H100.", "r²SCAN+rVV10 single points of a cluster lifted off its slab, with the search for lower states, in the DFT code, 2 runs (6 atoms): 11 to 14 s each on one H100.", "PBEsol points that relax a cluster, with the search for lower states (first steps chosen on PET-MAD-S v1.6.0, corrected to them), in the DFT code (105 atoms): 22 s on one H100.", "rev-vdW-DF2 points that relax a cluster, with the search for lower states (first steps chosen on PET-MAD-S v1.6.0, corrected to them), in the DFT code (105 atoms): 29 s on one H100."]}